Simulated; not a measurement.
{"material": "P2₁/c Bi₂O₃(11-1) on R-3m YOF(0001)", "family": "junctions of semiconductors and insulators", "design": {"substrate": "YOF", "film": "Bi2O3", "fit": 1}, "method": "One abrupt interface between two stoichiometric slabs in vacuum, at 0 K, with the film strained to the substrate. Indices are on the axes of each space group's standard setting. Each crystal was relaxed beforehand in r²SCAN+rVV10 in VASP. The learned potential PET-MAD ranked its faces and endings, and with D3 chose the arrangement, and but for magnetic metals and some other magnets set the film's thinning and inner displacements and each slab's far face, which DFT holds as they are. r²SCAN+rVV10 in our DFT code (PAW, 480 eV, dipole correction) relaxed up to 6 Å on each side of the interface, and the same atoms of each slab alone, for up to three pairs of endings. The values are those of the pair with the highest work of separation less the cost of its two cuts, which is the potential's less what the bare slabs gain in DFT. Band edges are those of the unstrained bulk crystals in HSE06, plus any spin–orbit shift, lined up by the atoms' potentials in each slab's middle, and followed to the interface along any field there. The spin–orbit shifts of Bi₂O₃ are HSE06's own, on that build. They're how far the whole zone's edges move, against the mean potential, when the coupling is turned on. The spin–orbit shifts of YOF are from r²SCAN in VASP.", "check_against_measurements": {"summary": "The valence offsets were compared with published measurements on 103 pairs, whatever face was measured, and the conduction offsets on 40, many of them derived from measured gaps. They were 0.91 and 0.93 eV off (root mean square). Half of the valence offsets were within 0.38 eV, but 19 missed by over 1 eV, and the worst by 3.9 eV. Sorted afterwards, those with a face that is said to be made neutral by a partly filled plane, or with a warning of a field, did no better than predicting no change, and those with a gap of over 6 eV were about 1.2 eV off. The work and the dipole are unchecked. About a fifth of the library was added after this comparison: most of its magnets, ordered alloys and semimetals, every crystal of over 24 atoms, and those with Pr, Nd or a noble gas.", "properties": {"valence offset": {"bar": "missed, with a mean error in a change of 0.92 eV, against a bar of 0.35 and 1.76 for predicting no change", "least_change_taken_as_resolved": "0.95 eV"}, "conduction offset": {"bar": "missed, with a mean error in a change of 0.70 eV, against a bar of 0.35 and 1.42 for predicting no change", "least_change_taken_as_resolved": "0.95 eV"}}}, "known_limit": "Our DFT code often warns that a k-mesh, which is shifted off Γ, lacks the crystal's symmetry. For 107 bulk crystals with that warning, the HSE06 gaps were within 0.1 eV of VASP's. Its effect on the slabs is untested.", "warnings": ["Nothing tests how far the two crystals would react in time, or whether this interface could be grown. Other faces, endings or oxygen contents can give very different values."], "caution": "Some of these results are doubtful; see the notes after them.", "substrate": {"formula": "YOF", "space_group": "R-3m", "lattice_lengths_A": [3.786, 3.786, 18.832], "face": "(0001)", "cells_in_the_ending": 1, "outer_planes_before_relaxing": "F, Y at 1.0 Å, O at 1.6 Å", "on_the_relaxed_bare_face": "each element's outermost atom lies at a depth of 0.0 Å for F, 1.1 Å for Y and 1.6 Å for O", "hse06_gap_eV": 6.66, "r2scan_rvv10_gap_without_spin_orbit_coupling_eV": 5.47, "spin_orbit_coupling_included": true, "bare_ionisation_energy_eV": 7.53, "bare_electron_affinity_eV": 0.87}, "film": {"formula": "Bi2O3", "space_group": "P2_1/c", "lattice_lengths_A": [5.869, 8.058, 7.445], "face": "(11-1)", "cells_in_the_ending": 1, "outer_planes_before_relaxing": "Bi₂O, BiO₃ at 0.6 Å, O at 0.9 Å, BiO at 1.4 Å", "on_the_relaxed_bare_face": "each element's outermost atom lies at a depth of 0.0 Å for O and 0.1 Å for Bi", "note": "The lattice lengths are the unstrained crystal's, and the bare levels the strained film's.", "hse06_gap_eV": 2.94, "r2scan_rvv10_gap_without_spin_orbit_coupling_eV": 2.6, "spin_orbit_coupling_included": true, "bare_ionisation_energy_eV": 5.74, "bare_electron_affinity_eV": 2.8}, "fit": "1 cell of Bi₂O₃(11-1) on 6 of YOF(0001), with [101] along [1-210], in 74.5 Å² and 208 atoms; the film is strained by +3.8% and −1.2% in the plane and −0.9% along its normal", "values": {"valence_offset_eV": 1.33, "conduction_offset_eV": -2.39, "work_of_separation_J_per_m2": 0.45, "shortest_distance_across_A": 2.56, "interface_dipole_eV": -0.47, "alignment": "straddling (type I), with the lower conduction edge in Bi₂O₃ and the higher valence edge in Bi₂O₃"}, "standard_errors": {}, "definitions": {"valence_offset_eV": "The film's valence edge less the substrate's.", "conduction_offset_eV": "The film's conduction edge less the substrate's.", "work_of_separation_J_per_m2": "The energy to part the interface into two relaxed slabs, with the film still strained.", "shortest_distance_across_A": "The shortest distance between an atom of the substrate and one of the film.", "interface_dipole_eV": "How far joining raises the film's levels against the substrate's, from where a common vacuum level puts them."}, "search": ["the learned potential PET-MAD, with D3's dispersion, relaxed 32 placings, and has a work of separation of 0.52 J/m² for this one", "YOF ends, before relaxing and in one cell of its face, in F, Y at 1.0 Å, O at 1.6 Å", "Bi₂O₃ ends, before relaxing and in one cell of its face, in Bi₂O, BiO₃ at 0.6 Å, O at 0.9 Å, BiO at 1.4 Å"], "other_endings": [], "bonding": "shortest distance across 2.56 Å (O–Y, the film's atom first); contacts within 1.17 times their covalent radii and 0.7 Å of both atoms' shortest: O–Y 2.7 per nm² at 2.56–2.59 Å", "structure": {"cell_A": [[-7.572, 0.0, 0.0], [1.893, -9.836, 0.0], [0.0, 0.0, 53.76]], "symbols": "F Y O O Y F F Y O O Y F F Y O O Y F F Y O O Y F F Y O O Y F F Y O O Y F F Y O O Y F F Y O O Y F F Y O O Y F F Y O O Y F F Y O O Y F F Y O O Y F F Y O O Y F F Y O O Y F F Y O O Y F F Y O O Y F F Y O O Y F F Y O O Y F O Bi Bi O O Bi O O O Bi Bi O O O Bi O O Bi Bi O O Bi Bi O O Bi O O O Bi Bi O O O Bi O O Bi Bi O O Bi Bi O O Bi O O O Bi Bi O O O Bi O O Bi Bi O O Bi Bi O O Bi O O O Bi Bi O O O Bi O O Bi Bi O O Bi Bi O O Bi O O O Bi Bi O O O Bi O O Bi Bi O", "substrate_atoms": 108, "positions_from_the_learned_potential_A": [[-1.89, -5.46, 6.95], [-3.79, -4.37, 8.01], [-3.78, -6.56, 8.59], [-3.79, -4.37, 10.27], [-5.68, -3.28, 10.83], [-1.89, -5.46, 11.89], [-1.89, -3.28, 13.25], [-1.89, -5.46, 14.29], [-3.79, -4.37, 14.85], [-1.89, -5.46, 16.57], [-3.79, -4.37, 17.12], [-3.79, -6.56, 18.17], [-3.8, -4.37, 19.55], [-5.68, -3.28, 20.57], [-1.92, -5.46, 21.16], [-1.86, -3.32, 22.9], [-1.92, -5.48, 23.59], [-3.86, -4.34, 24.43], [-3.78, -2.18, 6.95], [-5.68, -1.09, 8.01], [-5.68, -3.28, 8.59], [-5.68, -1.09, 10.27], [1.89, -9.84, 10.83], [-3.79, -2.19, 11.89], [-3.79, -0.0, 13.25], [-3.79, -2.19, 14.29], [-5.68, -1.09, 14.85], [-3.79, -2.19, 16.57], [-5.68, -1.09, 17.12], [-5.68, -3.28, 18.17], [-5.67, -1.09, 19.57], [-5.67, -9.82, 20.6], [-3.77, -2.22, 21.16], [-3.79, -0.04, 22.86], [-3.78, -2.25, 23.38], [-5.72, -1.13, 24.43], [-5.68, -5.46, 6.95], [0.0, -4.37, 8.01], [0.0, -6.56, 8.59], [0.0, -4.37, 10.27], [-1.89, -3.28, 10.83], [-5.68, -5.46, 11.89], [-5.68, -3.28, 13.25], [-5.68, -5.46, 14.29], [0.0, -4.37, 14.85], [-5.68, -5.46, 16.57], [-0.0, -4.37, 17.12], [0.0, -6.56, 18.17], [0.0, -4.37, 19.56], [-1.89, -3.31, 20.6], [-5.67, -5.47, 21.15], [-5.7, -3.27, 22.81], [-5.68, -5.44, 23.38], [0.14, -4.37, 24.64], [0.0, -2.18, 6.95], [-1.89, -1.09, 8.01], [-1.89, -3.28, 8.59], [-1.89, -1.09, 10.27], [-1.89, -9.84, 10.83], [0.0, -2.19, 11.89], [-0.0, -0.0, 13.25], [0.0, -2.19, 14.29], [-1.89, -1.09, 14.85], [-0.0, -2.19, 16.57], [-1.89, -1.09, 17.12], [-1.89, -3.28, 18.17], [-1.9, -1.09, 19.57], [-3.79, -0.01, 20.59], [-0.01, -2.17, 21.15], [-5.67, -9.81, 22.89], [0.01, -2.19, 23.37], [-1.87, -1.13, 24.53], [0.0, -8.74, 6.95], [-1.89, -7.65, 8.01], [-1.89, -9.84, 8.59], [-1.89, -7.65, 10.27], [-3.79, -6.56, 10.83], [0.0, -8.74, 11.89], [-0.0, -6.56, 13.25], [-0.0, -8.74, 14.29], [-1.89, -7.65, 14.85], [-0.0, -8.74, 16.57], [-1.89, -7.65, 17.12], [-1.89, -9.84, 18.17], [-1.89, -7.66, 19.56], [-3.77, -6.56, 20.6], [-0.01, -8.73, 21.15], [-0.04, -6.49, 22.84], [-0.02, -8.72, 23.33], [-1.76, -7.75, 24.44], [-3.78, -8.74, 6.95], [-5.68, -7.65, 8.01], [-5.68, -9.84, 8.59], [-5.68, -7.65, 10.27], [-0.0, -6.56, 10.83], [-3.79, -8.74, 11.89], [-3.79, -6.56, 13.25], [-3.79, -8.74, 14.29], [-5.68, -7.65, 14.85], [-3.79, -8.74, 16.57], [-5.68, -7.65, 17.12], [-5.68, -9.84, 18.17], [-5.68, -7.65, 19.57], [-0.03, -6.53, 20.6], [-3.77, -8.74, 21.18], [-3.77, -6.57, 22.91], [-3.74, -8.71, 23.47], [-5.89, -7.54, 24.46], [1.47, -9.1, 46.81], [-4.2, -8.07, 46.73], [0.13, -6.82, 46.66], [-2.28, -1.89, 46.53], [-0.27, -4.83, 46.05], [-4.38, -1.36, 46.12], [-5.21, -6.32, 46.25], [-1.98, -7.47, 46.04], [-6.71, -1.75, 45.52], [-2.4, -4.22, 45.56], [-1.0, -0.69, 45.34], [-4.35, -3.06, 44.96], [0.34, -7.4, 44.59], [-4.17, -8.27, 44.55], [-6.71, -3.59, 44.43], [-3.67, -0.28, 44.43], [-1.3, -3.09, 44.12], [-1.94, -7.83, 43.97], [-5.35, -6.59, 43.8], [-2.74, -5.64, 43.76], [-6.13, -2.42, 42.49], [-3.71, -1.44, 42.45], [-7.03, -0.19, 42.31], [-0.04, -5.01, 42.16], [-5.56, -7.81, 41.97], [-2.26, -4.47, 41.92], [-2.91, -9.55, 41.88], [-1.74, -0.65, 41.66], [-4.56, -4.92, 41.25], [-0.26, -7.3, 41.06], [-6.46, -3.82, 40.83], [-2.16, -6.19, 40.65], [-6.88, -0.63, 40.23], [-3.81, -1.56, 40.01], [-4.46, -6.64, 39.98], [-1.17, -3.3, 39.92], [0.9, -6.09, 39.72], [-1.62, -1.13, 39.56], [-3.07, -9.69, 39.42], [-0.57, -8.63, 39.31], [-3.94, -5.51, 38.15], [-1.43, -4.45, 38.04], [-4.77, -3.18, 37.89], [-5.39, -8.06, 37.74], [-5.23, -1.0, 37.53], [-0.03, -7.5, 37.48], [-2.58, -2.75, 37.45], [0.49, -3.68, 37.23], [-2.34, -7.95, 36.81], [0.07, -0.49, 36.63], [-4.24, -6.85, 36.4], [0.06, -9.22, 36.21], [-4.66, -3.66, 35.79], [-1.59, -4.59, 35.58], [-2.23, -9.68, 35.55], [1.05, -6.33, 35.49], [-4.45, -9.12, 35.29], [0.6, -4.16, 35.13], [-2.74, -2.89, 34.99], [-0.24, -1.83, 34.88], [-1.71, -8.54, 33.71], [0.79, -7.48, 33.6], [-2.55, -6.21, 33.46], [-5.06, -1.25, 33.3], [-3.0, -4.04, 33.1], [-7.27, -0.7, 33.05], [-0.35, -5.78, 33.02], [-4.86, -6.71, 32.8], [-2.01, -1.15, 32.38], [-5.28, -3.52, 32.2], [-3.91, -0.04, 31.96], [0.39, -2.42, 31.78], [-2.44, -6.69, 31.36], [0.64, -7.63, 31.14], [-1.9, -2.87, 31.12], [-4.3, -9.32, 31.18], [-4.13, -2.34, 30.85], [-4.67, -7.14, 30.72], [-0.45, -5.89, 30.55], [-5.59, -4.92, 30.52], [-1.43, -1.79, 29.23], [-6.34, -0.84, 29.37], [-0.27, -9.27, 29.19], [-2.83, -4.41, 28.75], [-0.6, -7.09, 28.66], [-4.97, -3.82, 28.48], [-5.64, -9.0, 28.54], [-2.6, -9.77, 28.63], [0.13, -4.44, 28.06], [-3.2, -6.72, 27.43], [-1.67, -3.15, 27.46], [-5.02, -5.6, 27.27], [-0.32, -9.53, 27.12], [-6.45, -1.28, 27.12], [0.19, -6.12, 26.86], [-3.79, -2.54, 26.97], [-1.9, -5.6, 26.17], [-4.25, -0.51, 26.56], [-5.7, -9.5, 26.4], [-3.87, -8.28, 26.05]], "relaxed_positions_A": [[-1.89, -5.46, 6.95], [-3.79, -4.37, 8.01], [-3.78, -6.56, 8.59], [-3.79, -4.37, 10.27], [-5.68, -3.28, 10.83], [-1.89, -5.46, 11.89], [-1.89, -3.28, 13.25], [-1.89, -5.46, 14.29], [-3.79, -4.37, 14.85], [-1.89, -5.46, 16.57], [-3.79, -4.37, 17.12], [-3.79, -6.56, 18.17], [-3.8, -4.37, 19.52], [-5.68, -3.28, 20.56], [-1.92, -5.46, 21.14], [-1.86, -3.32, 22.88], [-1.92, -5.48, 23.58], [-3.87, -4.34, 24.39], [-3.78, -2.18, 6.95], [-5.68, -1.09, 8.01], [-5.68, -3.28, 8.59], [-5.68, -1.09, 10.27], [1.89, -9.84, 10.83], [-3.79, -2.19, 11.89], [-3.79, 0.0, 13.25], [-3.79, -2.19, 14.29], [-5.68, -1.09, 14.85], [-3.79, -2.19, 16.57], [-5.68, -1.09, 17.12], [-5.68, -3.28, 18.17], [-5.67, -1.09, 19.54], [-5.67, -9.82, 20.58], [-3.77, -2.21, 21.14], [-3.79, -0.04, 22.84], [-3.78, -2.24, 23.37], [-5.73, -1.14, 24.4], [-5.68, -5.46, 6.95], [0.0, -4.37, 8.01], [0.0, -6.56, 8.59], [0.0, -4.37, 10.27], [-1.89, -3.28, 10.83], [-5.68, -5.46, 11.89], [-5.68, -3.28, 13.25], [-5.68, -5.46, 14.29], [0.0, -4.37, 14.85], [-5.68, -5.46, 16.57], [0.0, -4.37, 17.12], [0.0, -6.56, 18.17], [0.0, -4.37, 19.54], [-1.89, -3.31, 20.59], [-5.67, -5.47, 21.13], [-5.7, -3.27, 22.78], [-5.68, -5.44, 23.36], [0.14, -4.36, 24.6], [0.0, -2.18, 6.95], [-1.89, -1.09, 8.01], [-1.89, -3.28, 8.59], [-1.89, -1.09, 10.27], [-1.89, -9.84, 10.83], [0.0, -2.19, 11.89], [0.0, 0.0, 13.25], [0.0, -2.19, 14.29], [-1.89, -1.09, 14.85], [0.0, -2.19, 16.57], [-1.89, -1.09, 17.12], [-1.89, -3.28, 18.17], [-1.9, -1.09, 19.54], [-3.8, -0.01, 20.58], [-0.01, -2.17, 21.13], [-5.67, -9.82, 22.87], [0.0, -2.19, 23.35], [-1.89, -1.13, 24.5], [0.0, -8.74, 6.95], [-1.89, -7.65, 8.01], [-1.89, -9.84, 8.59], [-1.89, -7.65, 10.27], [-3.79, -6.56, 10.83], [0.0, -8.74, 11.89], [0.0, -6.56, 13.25], [0.0, -8.74, 14.29], [-1.89, -7.65, 14.85], [0.0, -8.74, 16.57], [-1.89, -7.65, 17.12], [-1.89, -9.84, 18.17], [-1.89, -7.66, 19.53], [-3.77, -6.56, 20.59], [-0.01, -8.73, 21.13], [-0.04, -6.49, 22.81], [-0.02, -8.72, 23.32], [-1.76, -7.76, 24.42], [-3.78, -8.74, 6.95], [-5.68, -7.65, 8.01], [-5.68, -9.84, 8.59], [-5.68, -7.65, 10.27], [-0.0, -6.56, 10.83], [-3.79, -8.74, 11.89], [-3.79, -6.56, 13.25], [-3.79, -8.74, 14.29], [-5.68, -7.65, 14.85], [-3.79, -8.74, 16.57], [-5.68, -7.65, 17.12], [-5.68, -9.84, 18.17], [-5.68, -7.65, 19.54], [-0.03, -6.53, 20.58], [-3.78, -8.74, 21.15], [-3.77, -6.57, 22.89], [-3.75, -8.71, 23.46], [-5.88, -7.54, 24.41], [1.49, -9.09, 46.78], [-4.18, -8.06, 46.7], [0.15, -6.81, 46.63], [-2.26, -1.88, 46.51], [-0.25, -4.82, 46.03], [-4.35, -1.35, 46.09], [-5.19, -6.31, 46.22], [-1.96, -7.45, 46.01], [-6.69, -1.74, 45.49], [-2.38, -4.2, 45.53], [-0.98, -0.68, 45.31], [-4.32, -3.05, 44.93], [0.36, -7.39, 44.56], [-4.15, -8.26, 44.53], [-6.69, -3.58, 44.4], [-3.64, -0.26, 44.4], [-1.28, -3.08, 44.1], [-1.92, -7.82, 43.95], [-5.33, -6.57, 43.77], [-2.72, -5.62, 43.73], [-6.11, -2.4, 42.46], [-3.69, -1.42, 42.42], [-7.01, -0.18, 42.28], [-0.02, -5.0, 42.13], [-5.54, -7.79, 41.94], [-2.24, -4.45, 41.89], [-2.89, -9.54, 41.86], [-1.71, -0.63, 41.64], [-4.54, -4.9, 41.22], [-0.24, -7.28, 41.03], [-6.44, -3.8, 40.8], [-2.14, -6.17, 40.62], [-6.86, -0.62, 40.2], [-3.79, -1.55, 39.98], [-4.44, -6.63, 39.95], [-1.15, -3.29, 39.9], [0.92, -6.07, 39.7], [-1.6, -1.11, 39.54], [-3.05, -9.68, 39.39], [-0.55, -8.62, 39.29], [-3.92, -5.49, 38.12], [-1.41, -4.44, 38.01], [-4.75, -3.17, 37.86], [-5.37, -8.04, 37.71], [-5.2, -0.99, 37.5], [-0.01, -7.48, 37.46], [-2.56, -2.73, 37.42], [0.51, -3.67, 37.2], [-2.32, -7.94, 36.79], [0.09, -0.48, 36.6], [-4.22, -6.83, 36.37], [0.08, -9.21, 36.19], [-4.64, -3.65, 35.77], [-1.56, -4.58, 35.55], [-2.21, -9.66, 35.52], [1.07, -6.32, 35.46], [-4.43, -9.11, 35.26], [0.63, -4.14, 35.1], [-2.72, -2.88, 34.96], [-0.22, -1.81, 34.85], [-1.69, -8.52, 33.68], [0.81, -7.47, 33.58], [-2.53, -6.2, 33.43], [-5.04, -1.24, 33.28], [-2.98, -4.02, 33.07], [-7.25, -0.68, 33.02], [-0.33, -5.76, 32.99], [-4.84, -6.7, 32.77], [-1.99, -1.13, 32.35], [-5.26, -3.51, 32.17], [-3.89, -0.03, 31.94], [0.42, -2.4, 31.75], [-2.41, -6.68, 31.33], [0.66, -7.61, 31.12], [-1.88, -2.86, 31.09], [-4.29, -9.31, 31.13], [-4.1, -2.32, 30.82], [-4.66, -7.13, 30.69], [-0.45, -5.88, 30.53], [-5.53, -4.89, 30.47], [-1.41, -1.81, 29.19], [-6.3, -0.84, 29.36], [-0.22, -9.27, 29.17], [-2.83, -4.43, 28.71], [-0.6, -7.12, 28.64], [-4.95, -3.82, 28.45], [-5.61, -8.99, 28.5], [-2.58, -9.77, 28.6], [0.12, -4.48, 28.06], [-3.21, -6.73, 27.41], [-1.65, -3.15, 27.44], [-5.03, -5.61, 27.24], [-0.3, -9.52, 27.1], [-6.41, -1.27, 27.1], [0.18, -6.14, 26.86], [-3.75, -2.54, 26.93], [-1.9, -5.62, 26.13], [-4.21, -0.51, 26.54], [-5.67, -9.52, 26.37], [-3.88, -8.28, 26.01]], "largest_force_eV_per_A": 0.025}, "notes_on_the_results": {"warnings": ["The comparison with measurements had no search of the whole zone, and took every spin–orbit shift from r²SCAN, so it doesn't test how the edges of Bi₂O₃ are found here."]}, "run_times": ["structure search with the learned potential PET-MAD and D3 (208 atoms): 518 s on 16 vCPUs (Intel Xeon).", "r²SCAN+rVV10 potentials and edges of a bulk crystal in our DFT code, 2 runs (6 to 20 atoms): 8 to 11 s each on 16 vCPUs (AMD EPYC).", "HSE06 band edges of a bulk crystal in our DFT code (6 atoms): 9 s on 16 vCPUs (AMD EPYC).", "HSE06 band edges of a bulk crystal in our DFT code (20 atoms): 19 s on 60 vCPUs (Intel Xeon).", "r²SCAN+rVV10 relaxation of a slab in our DFT code, 3 runs (100 to 208 atoms): 64 to 585 s each on 16 vCPUs (AMD EPYC).", "r²SCAN+rVV10 single point of a slab in our DFT code, 3 runs (100 to 208 atoms): 49 to 300 s each on 16 vCPUs (AMD EPYC).", "HSE06 band edges of YOF, at listed points and over the zone, in our DFT code (6 atoms): 13 s on 16 vCPUs (AMD EPYC).", "HSE06 band edges of Bi₂O₃, at listed points and over the zone, in our DFT code (20 atoms): 18 s on 16 vCPUs (AMD EPYC).", "HSE06 band edges of Bi₂O₃ over the zone, without and with spin–orbit coupling, each started from r²SCAN, in our DFT code (20 atoms): 169 s on 16 vCPUs (Intel Xeon)."]}